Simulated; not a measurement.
{"formula": "Mo2Mn3Si", "space_group": "P6_3/mmc", "property": "altermagnetism and spin splitting", "method": {"name": "r²SCAN", "program": "dft", "known_error": "Its classing of a given order agreed with a second analysis for all 137 antiferromagnets in our tests, so it is as sure as the calculated order and structure."}, "notes": ["The remaining notes are on the crystal's structure and ground state.", "r²SCAN can give a metal moments that are too large, or that the real one lacks, and can choose the wrong order."], "caution": "The crystal's structure or ground state is in some doubt; see the notes after the results.", "values": {"is_altermagnet": false, "largest_spin_moment_within_a_sphere_μB": 2.45, "best_other_order_less_best_altermagnet_meV_per_magnetic_atom": -49}, "structure": {"cell": {"a": 4.789, "c": 7.828}, "sites": [["Mo", "4f", "1/3", "2/3", 0.0682], ["Mn", "6h", 0.8281, 0.6562, 0.25], ["Si", "2a", 0, 0, 0]], "relaxed_in": "r²SCAN", "starting_structure": "a guess, made by putting other elements into another crystal's structure, and relaxing or resizing it with learned potentials"}, "ground_state": {"method": "r²SCAN", "program": "dft", "energy_above_hull_meV_per_atom": 54, "magnetic_order": "antiferromagnetic"}, "notes_on_the_results": {"notes": ["In the calculated order, spins are opposed in 2/3 of the Mn–Mn pairs at 2.32 Å and in none at 2.47 Å. The real crystal's pattern can be another.", "It isn't an altermagnet, since a translation takes one spin's atoms to the other's, which makes the two spins' bands the same at every k-point. Of the orders that were searched, the best altermagnet lies 49 meV per Mn higher. That compares the best order of each sort on the structure and k-points of the search's rougher runs, and so leaves out what each gains by relaxing.", "The remaining notes are on the crystal's structure and ground state.", "In its magnetic order, a distortion shifts atoms by up to 0.04 Å, which is averaged out in the structure that is given."]}}